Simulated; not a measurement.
{"title": "Be dissolved in NbB₂", "series": ["Be in conducting borides, oxides and phosphides, between the sites", "Be in conducting borides, oxides and phosphides, on a metal's site", "Be in conducting borides, oxides and phosphides, on a non-metal's site", "Guests in NbB₂, between the sites", "Guests in NbB₂, on the B site", "Guests in NbB₂, on the Nb site"], "method": "Plane-wave PAW DFT in our DFT code, in a neutral periodic cell of the ideal crystal, of fixed size, at 0 K, with no zero-point energy or spin–orbit coupling. The learned potential PET-OMat-S 1.0 proposed starting structures, and gives none of the values. r²SCAN relaxed them with quicker settings: a 2×2×2 k-mesh, a smearing of 0.2 eV, coarser grids, larger cores for a host's late metals, and plane waves that fade out around 390 eV. r²SCAN's energies are single points at those structures, on a 6×6×5 mesh (interpolated from a coarser one) with that cutoff at 390 eV and a search for lower electronic and magnetic states, and are extrapolated from a smearing of 0.1 eV to none. PBEsol, RPBE and optB86b-vdW gave single points on the coarse mesh, with spin only where r²SCAN has moments and with those structures stretched to each one's own lattice, and take r²SCAN's correction for the mesh.", "definitions": "A solution energy is that of putting one guest atom in the crystal, and is positive where that costs energy. The guest comes from hexagonal close-packed Be. A removed host atom joins its own pure element (body-centred cubic Nb; α-rhombohedral B), so energies for different sites aren't for one equilibrium. A relaxation volume is by how much the defect would swell the crystal at a fixed shape (which the bulk modulus also assumes), from the cell's pressure. The strain energy is roughly what that swelling would take off the solution energy, and hasn't been taken off.", "known_errors": "These solution energies haven't been checked against measurements. In tests, a final mesh 1.6 times as dense moved 9 solution energies by 0.03 eV on average (0.9% of their size, and 0.06 eV at most). Cells of twice the size moved 15 solution energies by 0.05 eV on average (1.4% of their size, and 0.19 eV at most). VASP in our DFT code's place moved 9 solution energies by 0.01 eV on average (0.3% of their size, and 0.03 eV at most).", "host": {"name": "NbB₂", "structure": "AlB₂ type", "space_group": "P6/mmm (191)", "r²SCAN lattice constants, Å": [3.102, 3.102, 3.324], "r²SCAN bulk modulus, GPa": 297, "supercell": "192 sites, at least 12.41 Å from their images", "formation energy, eV per atom": {"r²SCAN": -0.75, "PBEsol": -0.79, "RPBE": -0.71, "optB86b-vdW": -0.74}, "r²SCAN mean Bader charges, e": {"Nb": 1.42, "B": -0.71}}, "sites": {"on the Nb site": {"solution energy, eV": {"against pure Nb": {"r²SCAN": 2.43, "PBEsol": 2.59, "RPBE": 2.33, "optB86b-vdW": 2.41}}, "agreement": "r²SCAN, PBEsol, RPBE and optB86b-vdW put it from 2.33 to 2.59 eV, a spread of 11% of r²SCAN's value.", "in r²SCAN": {"guest's nearest atoms' distances, Å": {"B": [2.05, 2.05, 2.05, 2.05, 2.47, 2.47, 2.48, 2.48], "Nb": [2.5]}, "guest's Bader charge, e": 1.68, "guest's Bader volume, Å³": 2.1, "guest's moment, μB": 0.0, "relaxation volume, Å³": -3.0, "those distances in the perfect crystal, Å": {"B": [2.44, 2.44, 2.44, 2.44, 2.44, 2.44, 2.44, 2.44, 2.44, 2.44, 2.44, 2.44], "Nb": [3.1, 3.1, 3.1, 3.1, 3.1, 3.1]}, "guest's distance from the site, Å": 0.65, "largest move of a host atom, Å": 0.06, "strain energy of the fixed cell, eV": 0.0, "atoms around the guest (x y z from it, Å)": "B -0.88 0.88 -1.63; B -0.88 0.88 1.63; B -0.88 -0.88 -1.63; B -0.88 -0.88 1.63; B 0.66 1.75 -1.62; B 0.66 1.75 1.62; B 0.66 -1.75 -1.62; B 0.66 -1.75 1.62; Nb -2.50 0.00 0.00; Nb -0.90 2.67 0.00; Nb -0.90 -2.67 0.00; B 2.19 0.87 -1.63; B 2.19 0.87 1.63; B 2.19 -0.88 -1.63; B 2.19 -0.88 1.63; Nb 0.66 0.00 -3.35; Nb 0.66 0.00 3.35; B -2.45 1.78 -1.66; B -2.45 1.78 1.66; B -2.45 -1.79 -1.66; B -2.45 -1.79 1.66; Nb 2.21 2.67 0.00"}}, "on the B site": {"solution energy, eV": {"against pure B": {"r²SCAN": -0.04, "PBEsol": 0.09, "RPBE": 0.0, "optB86b-vdW": 0.02}}, "agreement": "r²SCAN, PBEsol, RPBE and optB86b-vdW put it from -0.04 to 0.09 eV, and differ on its sign.", "in r²SCAN": {"guest's nearest atoms' distances, Å": {"B": [1.86, 1.86, 1.86]}, "guest's Bader charge, e": 1.42, "guest's Bader volume, Å³": 2.1, "guest's moment, μB": 0.0, "relaxation volume, Å³": 2.2, "those distances in the perfect crystal, Å": {"B": [1.79, 1.79, 1.79]}, "guest's distance from the site, Å": 0.0, "largest move of a host atom, Å": 0.07, "strain energy of the fixed cell, eV": 0.0, "atoms around the guest (x y z from it, Å)": "B 1.61 0.93 0.00; B -1.61 0.93 0.00; B 0.00 -1.86 0.00; Nb 0.00 1.81 1.66; Nb 0.00 1.81 -1.66; Nb -1.57 -0.90 1.66; Nb -1.57 -0.90 -1.66; Nb 1.57 -0.90 -1.66; Nb 1.57 -0.90 1.66; B 1.56 -2.70 0.00; B -1.56 -2.70 0.00; B 3.12 0.00 0.00; B -3.12 0.00 0.00; B -1.56 2.70 0.00; B 1.56 2.70 0.00; B 0.00 0.00 3.31; B 0.00 0.00 -3.31"}}, "added, as an interstitial": {"solution energy, eV": {"r²SCAN": 5.02, "PBEsol": 5.19, "RPBE": 4.85, "optB86b-vdW": 4.92}, "agreement": "r²SCAN, PBEsol, RPBE and optB86b-vdW put it from 4.85 to 5.19 eV, a spread of 7% of r²SCAN's value.", "in r²SCAN": {"form": "The guest is on a site of B, 0.12 Å from its centre. Empty or shared site: B (1.7 Å from the guest). An atom of B (1.9 Å from the guest) lies off the sites, 1.53 Å from an atom of B. An atom of B (1.9 Å from the guest) lies off the sites, 1.53 Å from an atom of B.", "guest's nearest atoms' distances, Å": {"B": [1.89, 1.89, 1.9, 1.9]}, "guest's moment, μB": 0.0, "relaxation volume, Å³": 12.9, "atoms around the guest (x y z from it, Å)": "B 1.60 1.02 0.00; B -1.60 1.02 0.00; B 0.00 -1.74 -0.77; B 0.00 -1.74 0.77; Nb 0.00 1.92 1.67; Nb 0.00 1.92 -1.67; Nb 1.62 -0.74 1.83; Nb -1.62 -0.74 1.83; Nb -1.62 -0.74 -1.83; Nb 1.62 -0.74 -1.83; B 1.43 -2.52 0.00; B -1.43 -2.52 0.00; B 3.10 0.11 0.00; B -3.10 0.11 0.00; B 1.56 2.80 0.00; B -1.56 2.80 0.00; B 0.00 0.14 3.35; B 0.00 0.14 -3.35; B 3.05 -1.67 0.00; B -3.05 -1.67 0.00", "strain energy of the fixed cell, eV": 0.09}}}, "notes_on_the_results": {"doubts": ["In r²SCAN this ideal crystal would gain by forming vacancies at any chemical potentials, so a real one probably differs from it, and nothing is given for an equilibrium."]}, "run_times": ["r²SCAN relaxation of the perfect supercell, in our DFT code (192 atoms): 84 s on 16 vCPUs (AMD EPYC).", "r²SCAN single points at the full cutoff, on the fine mesh with a search for lower electronic states, and on the coarse mesh, in our DFT code (192 atoms): 821 s on 16 vCPUs (AMD EPYC).", "single points in PBEsol, RPBE, optB86b-vdW, in our DFT code (192 atoms): 158 s on 8 vCPUs (AMD EPYC).", "relaxations of a reference crystal or molecule in each functional, in our DFT code, 8 runs (1 to 36 atoms): 5 to 49 s each on 8 vCPUs (AMD EPYC).", "a search for single sites' forms with the learned potential PET-OMat-S 1.0, which only proposes structures, 2 runs (192 atoms): 91 to 167 s each on 4 vCPUs (AMD EPYC).", "r²SCAN relaxations of one site, in our DFT code, 2 runs (192 atoms): 134 to 310 s each on 8 vCPUs (AMD EPYC 9755).", "r²SCAN single points at the full cutoff, on the fine mesh with a search for lower electronic states, and on the coarse mesh, in our DFT code, 6 runs (192 to 193 atoms): 31 to 54 s each on one H100.", "single points in PBEsol, RPBE, optB86b-vdW, in our DFT code, 3 runs (192 to 193 atoms): 10 to 24 s each on one H100.", "a search for forms and paths with the learned potential PET-OMat-S 1.0, which only proposes structures (193 atoms): 2,342 s on 8 vCPUs (Intel Xeon).", "a stretch of the search for the lowest path, which is many r²SCAN relaxations and elastic bands, in our DFT code (193 atoms): 508 s on one H100."]}